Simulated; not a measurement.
{"formula": "Mn3Ni12Ag", "space_group": "P4/mmm", "property": "plasma frequency and Fermi velocity", "method": {"name": "r²SCAN", "program": "The DFT code and BoltzTraP2 26.3.1", "known_error": "In our tests on 28 metals, its plasma frequencies missed the measured ones by 13% in the median and were mostly too high, most of all in the magnets Fe and FeSn, at 1.7 and 2.6 times the measured."}, "notes": ["BoltzTraP2 interpolated the bands from 13104 irreducible k-points. The sums over the Fermi surface are at 300 K, without spin–orbit coupling. The plasma frequency is Drude's, unscreened. All electrons are taken to have one mean free path λ, which isn't calculated. Correlations that make electrons heavier are left out.", "These are the figures of the magnetic order that is given, and can change much with that order.", "The remaining notes are on the crystal's structure and ground state.", "r²SCAN can give a metal moments that are too large, or that the real one lacks, and can choose the wrong order."], "values": {"plasma_frequency_eV": 5.18, "rms_fermi_velocity_1e5_m_per_s": 4.29, "resistivity_times_mean_free_path_1e-16_ohm_m2": 10.2, "lowest_plasma_frequency_eV": 4.75, "highest_plasma_frequency_eV": 5.39, "resistivity_times_mean_free_path_along_best_axis_1e-16_ohm_m2": 8.91, "resistivity_times_mean_free_path_along_worst_axis_1e-16_ohm_m2": 14.4, "spin_polarisation_of_current_percent": 55}, "structure": {"cell": {"a": 3.571, "c": 14.316}, "sites": [["Mn", "1a", 0, 0, 0], ["Mn", "2g", 0, 0, 0.2455], ["Ni", "1c", 0.5, 0.5, 0], ["Ni", "1d", 0.5, 0.5, 0.5], ["Ni", "2h", 0.5, 0.5, 0.2464], ["Ni", "4i", 0, 0.5, 0.1229], ["Ni", "4i", 0, 0.5, 0.3684], ["Ag", "1b", 0, 0, 0.5]], "relaxed_in": "r²SCAN", "starting_structure": "a guess, made by putting other elements into a known structure and scaling its cell"}, "ground_state": {"method": "r²SCAN", "program": "dft", "energy_above_hull_meV_per_atom": 72, "magnetic_order": "ferromagnetic"}, "notes_on_the_results": {"notes": ["The plasma frequency is 5.39 eV in the ab plane and 4.75 along c, with a root mean square of 5.18.", "The resistivity times λ is 8.91 × 10⁻¹⁶ Ω m² in the ab plane and 14.4 along c, with a harmonic mean of 10.2.", "The mean plasma frequency is 4.56 eV for the majority spin and 2.47 eV for the minority spin, which add in squares. In these sums the two spins have 0.14 and 0.49 states per eV and atom, with root-mean-square velocities of 7.92 and 2.32 × 10⁵ m/s. With one relaxation time, the current's spin polarisation is 55%, in favour of the majority spin."]}, "run_times": {"this_property": ["r²SCAN single point with band energies, 101 runs (16 atoms, 1,352 k-points, spin-polarised): from 34 s to 4.1 min (both of those: bands at 243 k-points) on 16 vCPUs, summing to 2.9 h.", "BoltzTraP2, band interpolation and Boltzmann transport, 5 runs (16 atoms, 30 bands): from 18 s (56 irreducible k-points) to 65 s (1,805 irreducible k-points) on 4 vCPUs (AMD EPYC), summing to 3.0 min.", "BoltzTraP2, band interpolation and Boltzmann transport, 2 runs (16 atoms, 30 bands): 2.5 min (4,914 irreducible k-points) and 16 min (13,104 irreducible k-points) on 32 vCPUs.", "Together these used 56 vCPU-hours."]}}